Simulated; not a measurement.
{"material": "Fdd2 Ba₃P₄(110) on F-43m ZnS(100)", "family": "junctions of semiconductors and insulators", "design": {"substrate": "ZnS", "film": "Ba3P4", "fit": 1}, "method": "One abrupt interface between two stoichiometric slabs in vacuum, at 0 K, with the film strained to the substrate. Indices are on the axes of each space group's standard setting. Each crystal was relaxed beforehand in r²SCAN+rVV10 in VASP. The learned potential PET-MAD ranked its faces and endings, and with D3 chose the arrangement, and but for magnetic metals and some other magnets set the film's thinning and inner displacements and each slab's far face, which DFT holds as they are. r²SCAN+rVV10 in our DFT code (PAW, 480 eV, dipole correction) relaxed up to 6 Å on each side of the interface, and the same atoms of each slab alone, for up to three pairs of endings. The values are those of the pair with the highest work of separation less the cost of its two cuts, which is the potential's less what the bare slabs gain in DFT. Band edges are those of the unstrained bulk crystals in HSE06, plus any spin–orbit shift from r²SCAN in VASP, lined up by the atoms' potentials in each slab's middle, and followed to the interface along any field there.", "check_against_measurements": {"summary": "The valence offsets were compared with published measurements on 103 pairs, whatever face was measured, and the conduction offsets on 40, many of them derived from measured gaps. They were 0.91 and 0.93 eV off (root mean square). Half of the valence offsets were within 0.38 eV, but 19 missed by over 1 eV, and the worst by 3.9 eV. Sorted afterwards, those with a face that is said to be made neutral by a partly filled plane, or with a warning of a field, did no better than predicting no change, and those with a gap of over 6 eV were about 1.2 eV off. The work and the dipole are unchecked. About a fifth of the library was added after this comparison: most of its magnets, ordered alloys and semimetals, every crystal of over 24 atoms, and those with Pr, Nd or a noble gas.", "properties": {"valence offset": {"bar": "missed, with a mean error in a change of 0.92 eV, against a bar of 0.35 and 1.76 for predicting no change", "least_change_taken_as_resolved": "0.95 eV"}, "conduction offset": {"bar": "missed, with a mean error in a change of 0.70 eV, against a bar of 0.35 and 1.42 for predicting no change", "least_change_taken_as_resolved": "0.95 eV"}}}, "known_limit": "Our DFT code often warns that a k-mesh, which is shifted off Γ, lacks the crystal's symmetry. For 107 bulk crystals with that warning, the HSE06 gaps were within 0.1 eV of VASP's. Its effect on the slabs is untested.", "warnings": ["Nothing tests how far the two crystals would react in time, or whether this interface could be grown. Other faces, endings or oxygen contents can give very different values."], "caution": "Some of these results are doubtful; see the notes after them.", "substrate": {"formula": "ZnS", "space_group": "F-43m", "lattice_lengths_A": [5.37, 5.37, 5.37], "face": "(100)", "cells_in_the_ending": 2, "outer_planes_before_relaxing": "Zn, S₂ at 1.3 Å, Zn₂ at 2.7 Å", "on_the_relaxed_bare_face": "each element's outermost atom lies at a depth of 0.0 Å for Zn and 0.2 Å for S", "hse06_gap_eV": 3.4, "r2scan_rvv10_gap_without_spin_orbit_coupling_eV": 2.7, "spin_orbit_coupling_included": true, "bare_ionisation_energy_eV": 6.3, "bare_electron_affinity_eV": 2.89}, "film": {"formula": "Ba3P4", "space_group": "Fdd2", "lattice_lengths_A": [14.824, 18.217, 6.184], "face": "(110)", "cells_in_the_ending": 1, "outer_planes_before_relaxing": "P, Ba₂ at 0.7 Å, P₃ at 1.8 Å, Ba₂ at 2.6 Å", "on_the_relaxed_bare_face": "each element's outermost atom lies at a depth of 0.0 Å for P and 0.7 Å for Ba", "note": "The lattice lengths are the unstrained crystal's, and the bare levels the strained film's.", "hse06_gap_eV": 1.07, "r2scan_rvv10_gap_without_spin_orbit_coupling_eV": 0.64, "spin_orbit_coupling_included": true, "bare_ionisation_energy_eV": 3.47, "bare_electron_affinity_eV": 2.4}, "fit": "2 cells of Ba₃P₄(110) on 10 of ZnS(100), with [001] along [02-1], in 144.2 Å² and 252 atoms; the film is strained by +2.3% and −2.9% in the plane and +0.5% along its normal", "values": {"valence_offset_eV": 1.18, "conduction_offset_eV": -1.15, "work_of_separation_J_per_m2": 0.86, "shortest_distance_across_A": 2.25, "interface_dipole_eV": -1.65, "alignment": "straddling (type I), with the lower conduction edge in Ba₃P₄ and the higher valence edge in Ba₃P₄"}, "standard_errors": {}, "definitions": {"valence_offset_eV": "The film's valence edge less the substrate's.", "conduction_offset_eV": "The film's conduction edge less the substrate's.", "work_of_separation_J_per_m2": "The energy to part the interface into two relaxed slabs, with the film still strained.", "shortest_distance_across_A": "The shortest distance between an atom of the substrate and one of the film.", "interface_dipole_eV": "How far joining raises the film's levels against the substrate's, from where a common vacuum level puts them."}, "search": ["the learned potential PET-MAD, with D3's dispersion, relaxed 48 placings of 2 pairs of endings, and has a work of separation of 0.91 J/m² for this one", "ZnS(100) is made neutral by a partly filled outer plane, and ends, before relaxing and in 2 cells of its face, in Zn, S₂ at 1.3 Å, Zn₂ at 2.7 Å", "Ba₃P₄ ends, before relaxing and in one cell of its face, in P, Ba₂ at 0.7 Å, P₃ at 1.8 Å, Ba₂ at 2.6 Å"], "other_endings": ["in the same DFT with ZnS ending in S, Zn₂ at 1.3 Å, S₂ at 2.7 Å, which ranks 0.25 J/m² behind: valence offset +2.07 eV, conduction offset −0.26 eV, dipole −2.54 eV and work of separation 0.91 J/m², with a bare ionisation energy of 8.08 eV for ZnS and P–Zn nearest across (its joined cell's furthest atom, of Zn, moved 2.15 Å; less sure, for a rearranged joined cell)"], "bonding": "shortest distance across 2.25 Å (P–Zn, the film's atom first); contacts within 1.17 times their covalent radii and 0.7 Å of both atoms' shortest: P–Zn 2.8 per nm² at 2.25–2.39 Å, Ba–S 5.5 per nm² at 3.07–3.42 Å", "structure": {"cell_A": [[-3.798, 11.392, 0.0], [-11.392, -3.798, 0.0], [0.0, 0.0, 56.0]], "symbols": "Zn S S Zn Zn S S Zn Zn S S Zn Zn S S Zn Zn S S Zn Zn S S Zn Zn S S Zn Zn S S Zn Zn S S Zn Zn S S Zn Zn S S Zn Zn S S Zn Zn S S Zn Zn S S Zn Zn S S Zn Zn S S Zn Zn S S Zn Zn S S Zn Zn S S Zn Zn S S Zn Zn S S Zn Zn S S Zn Zn S S Zn Zn S S Zn Zn S S Zn Zn S S Zn Zn S S Zn Zn S S Zn Zn S S Zn Zn S S Zn Zn S S Zn Zn S S Zn Zn S S Zn Zn S S Zn Zn S S Zn P Ba Ba P P P Ba Ba P P P Ba Ba P P Ba Ba P P P Ba Ba P P P Ba Ba P P Ba Ba P P P Ba Ba P P P Ba Ba P P Ba Ba P P P Ba Ba P P P Ba Ba P P Ba Ba P P P Ba Ba P P P Ba Ba P P Ba Ba P P P Ba Ba P P P Ba Ba P P Ba Ba P P P Ba Ba P P P Ba Ba P P Ba Ba P P P Ba Ba P P P Ba Ba P", "substrate_atoms": 140, "positions_from_the_learned_potential_A": [[-5.7, 1.9, 7.44], [-7.81, 1.9, 7.64], [-7.39, 5.7, 7.63], [-7.6, 0.0, 9.02], [-7.6, 3.8, 9.02], [-5.7, 3.78, 10.37], [-9.5, 3.82, 10.38], [-5.7, 1.9, 11.74], [-9.49, 1.9, 11.71], [-7.6, 1.9, 13.06], [-7.6, 5.7, 13.06], [-11.39, 3.8, 14.4], [-7.6, 3.8, 14.4], [-5.7, 3.8, 15.74], [-9.49, 3.8, 15.74], [-5.7, 1.9, 17.09], [-9.49, 1.9, 17.09], [-7.6, 1.9, 18.43], [-7.6, 5.7, 18.43], [-11.4, 3.78, 19.76], [-7.58, 3.79, 19.77], [-5.69, 3.88, 21.12], [-9.5, 3.62, 21.09], [-9.48, 5.54, 22.27], [-9.52, 1.82, 22.65], [-7.52, 1.82, 23.96], [-7.7, 5.83, 23.62], [-6.96, 3.89, 24.58], [-9.5, 5.7, 7.44], [-11.61, 5.7, 7.64], [-7.39, -1.9, 7.63], [-11.39, 3.8, 9.02], [-11.39, 7.6, 9.02], [-9.5, 7.58, 10.37], [-13.29, 7.61, 10.38], [-9.49, 5.7, 11.74], [-13.29, 5.7, 11.71], [-11.39, 5.7, 13.06], [-7.6, -1.9, 13.06], [0.0, 0.0, 14.4], [-11.39, 7.6, 14.4], [-9.49, 7.6, 15.74], [-13.29, 7.6, 15.74], [-9.49, 5.7, 17.09], [-13.29, 5.7, 17.09], [-11.39, 5.7, 18.43], [-7.6, -1.9, 18.43], [-15.18, 7.59, 19.77], [-11.43, 7.6, 19.73], [-9.56, 7.6, 21.11], [-13.26, 7.56, 21.19], [-9.63, -1.83, 22.44], [-13.43, 5.55, 22.46], [-11.41, 5.44, 23.74], [-7.59, -1.73, 23.7], [-11.4, 7.55, 23.32], [-9.5, -1.9, 7.44], [-11.61, -1.9, 7.64], [-11.19, 1.9, 7.63], [-0.0, 0.0, 9.02], [-11.39, 0.0, 9.02], [-9.5, -0.01, 10.37], [-1.9, 3.82, 10.38], [-9.49, -1.9, 11.74], [-1.9, 1.9, 11.71], [-11.39, -1.9, 13.06], [-11.39, 1.9, 13.06], [-3.8, 3.8, 14.4], [-11.39, 0.0, 14.4], [-9.49, 0.0, 15.74], [-1.9, 3.8, 15.74], [-9.49, -1.9, 17.09], [-1.9, 1.9, 17.09], [-11.39, -1.9, 18.43], [-11.39, 1.9, 18.43], [-3.78, 3.81, 19.79], [-11.39, 0.02, 19.76], [-9.51, 0.03, 21.13], [-1.86, 3.86, 21.13], [-13.16, 1.88, 22.62], [-1.84, 1.93, 22.4], [-11.42, -2.08, 23.85], [-11.33, 1.82, 24.14], [-11.53, -0.23, 25.16], [-1.9, 5.7, 7.44], [-4.01, 5.7, 7.64], [-3.59, 9.5, 7.63], [-3.8, 3.8, 9.02], [-3.8, 7.6, 9.02], [-13.29, 3.78, 10.37], [-5.7, 7.61, 10.38], [-13.29, 1.9, 11.74], [-5.7, 5.7, 11.71], [-3.8, 5.7, 13.06], [-3.8, 9.49, 13.06], [-7.6, 7.6, 14.4], [-3.8, 7.6, 14.4], [-13.29, 3.8, 15.74], [-5.7, 7.6, 15.74], [-1.9, 5.7, 17.09], [-5.7, 5.7, 17.09], [-3.8, 5.7, 18.43], [-3.8, 9.49, 18.43], [-7.6, 7.59, 19.77], [-3.78, 7.58, 19.76], [-13.28, 3.71, 21.12], [-5.68, 7.62, 21.07], [-5.71, 9.47, 22.46], [-5.64, 5.81, 22.51], [-3.72, 5.81, 23.89], [-3.84, 9.52, 23.85], [-3.51, 7.69, 25.21], [-5.7, 9.5, 7.44], [-7.81, 9.5, 7.64], [-3.59, 1.9, 7.63], [-7.6, 7.6, 9.02], [-3.8, 0.0, 9.02], [-1.9, -0.01, 10.37], [-5.7, 0.02, 10.38], [-5.7, 9.5, 11.74], [-5.7, -1.9, 11.71], [-7.6, 9.49, 13.06], [-3.8, 1.9, 13.06], [-7.6, -0.0, 14.4], [-3.8, 0.0, 14.4], [-1.9, 0.0, 15.74], [-5.7, 0.0, 15.74], [-5.7, 9.49, 17.09], [-5.7, -1.9, 17.09], [-7.6, 9.49, 18.43], [-3.8, 1.9, 18.43], [-7.62, 0.01, 19.77], [-3.76, 0.01, 19.75], [-1.88, -0.0, 21.12], [-5.69, 0.05, 21.06], [-5.72, 1.94, 22.39], [-5.59, -1.82, 22.39], [-7.59, 9.38, 23.8], [-3.79, 2.16, 23.65], [-3.96, 0.08, 24.47], [-4.28, 9.3, 48.56], [-12.82, 6.57, 47.81], [-6.54, 7.26, 47.84], [-3.56, 8.16, 46.86], [-6.6, 3.92, 46.91], [-7.91, 2.12, 46.95], [-9.31, 4.78, 45.66], [-3.33, 5.13, 46.02], [-9.29, 1.64, 45.14], [-11.39, 2.46, 45.19], [-4.92, 7.8, 45.0], [-13.33, 4.96, 44.04], [-8.11, 8.28, 43.99], [-5.03, 9.22, 43.3], [-7.92, 5.13, 42.81], [-4.86, 6.16, 42.15], [-10.15, 2.84, 42.06], [-7.19, 3.92, 41.11], [-12.03, 5.32, 41.07], [-13.28, 3.49, 41.04], [-3.54, 9.88, 40.16], [-8.72, 6.56, 40.15], [-3.37, 6.77, 39.31], [-5.46, 7.53, 39.27], [-8.52, 3.48, 39.24], [-5.48, 4.4, 38.28], [-11.72, 3.91, 38.19], [-8.62, 4.86, 37.52], [-13.41, 6.47, 37.04], [-10.35, 7.5, 36.38], [-4.25, 7.97, 36.29], [-12.68, 5.26, 35.34], [-4.23, 4.76, 35.3], [-5.48, 2.92, 35.27], [-7.13, 5.52, 34.38], [-12.31, 2.2, 34.38], [-6.96, 2.41, 33.54], [-9.05, 3.17, 33.5], [-14.0, 4.81, 33.47], [-10.97, 5.73, 32.5], [-5.81, 9.04, 32.41], [-14.11, 6.2, 31.74], [-5.65, 6.01, 31.3], [-2.59, 6.92, 30.48], [-7.98, 3.87, 30.57], [-4.85, 4.7, 29.67], [-9.85, 6.26, 29.29], [-11.04, 4.36, 29.36], [-12.87, 6.81, 28.81], [-6.28, 7.36, 28.46], [-12.35, 3.75, 27.62], [-3.13, 8.22, 27.47], [-6.23, 3.99, 28.06], [-3.53, 3.94, 26.3], [-9.65, 4.98, 26.26], [-6.41, 5.24, 26.32], [-2.38, 3.6, 48.56], [-10.92, 0.87, 47.81], [-4.64, 1.56, 47.84], [-1.66, 2.46, 46.86], [-8.5, 9.62, 46.91], [-9.81, 7.82, 46.95], [-7.41, -0.91, 45.66], [-5.23, 10.83, 46.02], [-11.19, 7.33, 45.14], [-13.29, 8.15, 45.19], [-3.02, 2.1, 45.0], [-11.43, -0.74, 44.04], [-6.21, 2.59, 43.99], [-3.13, 3.53, 43.3], [-6.03, -0.56, 42.81], [-2.96, 0.47, 42.15], [-12.05, 8.54, 42.06], [-9.09, 9.62, 41.11], [-10.14, -0.37, 41.07], [-11.38, -2.21, 41.04], [-1.64, 4.18, 40.16], [-6.82, 0.87, 40.15], [-1.47, 1.08, 39.31], [-3.56, 1.84, 39.27], [-10.41, 9.17, 39.24], [-7.38, 10.09, 38.28], [-9.82, -1.79, 38.19], [-6.72, -0.84, 37.52], [-11.51, 0.77, 37.04], [-8.45, 1.8, 36.38], [-2.35, 2.28, 36.29], [-10.78, -0.44, 35.34], [-6.13, 10.46, 35.3], [-7.37, 8.62, 35.27], [-5.23, -0.18, 34.38], [-14.21, 7.9, 34.38], [-8.86, 8.11, 33.54], [-10.94, 8.87, 33.5], [-12.11, -0.88, 33.47], [-9.07, 0.04, 32.5], [-3.91, 3.35, 32.41], [-12.21, 0.5, 31.74], [-3.46, 0.2, 31.51], [-0.6, 1.35, 30.45], [-9.63, 9.27, 30.49], [-2.79, -0.92, 29.66], [-7.85, 0.45, 29.54], [-8.99, -1.43, 29.42], [-10.78, 1.23, 28.88], [-5.01, 1.5, 29.29], [-10.06, -1.76, 27.46], [-12.15, -1.0, 27.33], [-4.06, -1.21, 27.86], [-0.99, -0.24, 26.26], [-7.21, -0.31, 26.41], [-4.1, 0.61, 26.64]], "relaxed_positions_A": [[-5.7, 1.9, 7.44], [-7.81, 1.9, 7.64], [-7.39, 5.7, 7.63], [-7.6, 0.0, 9.02], [-7.6, 3.8, 9.02], [-5.7, 3.78, 10.37], [-9.5, 3.82, 10.38], [-5.7, 1.9, 11.74], [-9.49, 1.9, 11.71], [-7.6, 1.9, 13.06], [-7.6, 5.7, 13.06], [-11.39, 3.8, 14.4], [-7.6, 3.8, 14.4], [-5.7, 3.8, 15.74], [-9.49, 3.8, 15.74], [-5.7, 1.9, 17.09], [-9.49, 1.9, 17.09], [-7.6, 1.9, 18.43], [-7.6, 5.7, 18.43], [-11.4, 3.79, 19.77], [-7.58, 3.8, 19.78], [-5.7, 3.88, 21.12], [-9.5, 3.63, 21.1], [-9.48, 5.56, 22.28], [-9.51, 1.83, 22.65], [-7.52, 1.81, 23.96], [-7.7, 5.83, 23.63], [-6.96, 3.88, 24.58], [-9.5, 5.7, 7.44], [-11.61, 5.7, 7.64], [-7.39, -1.9, 7.63], [-11.39, 3.8, 9.02], [-11.39, 7.6, 9.02], [-9.5, 7.58, 10.37], [-13.29, 7.61, 10.38], [-9.49, 5.7, 11.74], [-13.29, 5.7, 11.71], [-11.39, 5.7, 13.06], [-7.6, -1.9, 13.06], [0.0, 0.0, 14.4], [-11.39, 7.6, 14.4], [-9.49, 7.6, 15.74], [-13.29, 7.6, 15.74], [-9.49, 5.7, 17.09], [-13.29, 5.7, 17.09], [-11.39, 5.7, 18.43], [-7.6, -1.9, 18.43], [-15.2, 7.59, 19.77], [-11.43, 7.6, 19.74], [-9.54, 7.59, 21.08], [-13.29, 7.56, 21.16], [-9.63, -1.85, 22.43], [-13.43, 5.58, 22.44], [-11.41, 5.44, 23.77], [-7.59, -1.72, 23.71], [-11.41, 7.56, 23.56], [-9.5, -1.9, 7.44], [-11.61, -1.9, 7.64], [-11.19, 1.9, 7.63], [-0.0, 0.0, 9.02], [-11.39, 0.0, 9.02], [-9.5, -0.01, 10.37], [-1.9, 3.82, 10.38], [-9.49, -1.9, 11.74], [-1.9, 1.9, 11.71], [-11.39, -1.9, 13.06], [-11.39, 1.9, 13.06], [-3.8, 3.8, 14.4], [-11.39, 0.0, 14.4], [-9.49, 0.0, 15.74], [-1.9, 3.8, 15.74], [-9.49, -1.9, 17.09], [-1.9, 1.9, 17.09], [-11.39, -1.9, 18.43], [-11.39, 1.9, 18.43], [-3.78, 3.8, 19.8], [-11.39, 0.02, 19.77], [-9.5, 0.03, 21.13], [-1.86, 3.86, 21.13], [-13.17, 1.88, 22.63], [-1.84, 1.94, 22.41], [-11.41, -2.07, 23.84], [-11.32, 1.84, 24.13], [-11.57, -0.2, 25.12], [-1.9, 5.7, 7.44], [-4.01, 5.7, 7.64], [-3.59, 9.5, 7.63], [-3.8, 3.8, 9.02], [-3.8, 7.6, 9.02], [-13.29, 3.78, 10.37], [-5.7, 7.61, 10.38], [-13.29, 1.9, 11.74], [-5.7, 5.7, 11.71], [-3.8, 5.7, 13.06], [-3.8, 9.49, 13.06], [-7.6, 7.6, 14.4], [-3.8, 7.6, 14.4], [-13.29, 3.8, 15.74], [-5.7, 7.6, 15.74], [-1.9, 5.7, 17.09], [-5.7, 5.7, 17.09], [-3.8, 5.7, 18.43], [-3.8, 9.49, 18.43], [-7.58, 7.59, 19.77], [-3.77, 7.58, 19.77], [-13.27, 3.72, 21.13], [-5.68, 7.63, 21.07], [-5.7, 9.48, 22.47], [-5.65, 5.82, 22.51], [-3.73, 5.81, 23.89], [-3.83, 9.54, 23.86], [-3.51, 7.69, 25.2], [-5.7, 9.5, 7.44], [-7.81, 9.5, 7.64], [-3.59, 1.9, 7.63], [-7.6, 7.6, 9.02], [-3.8, 0.0, 9.02], [-1.9, -0.01, 10.37], [-5.7, 0.02, 10.38], [-5.7, 9.5, 11.74], [-5.7, -1.9, 11.71], [-7.6, 9.49, 13.06], [-3.8, 1.9, 13.06], [-7.6, 0.0, 14.4], [-3.8, 0.0, 14.4], [-1.9, 0.0, 15.74], [-5.7, 0.0, 15.74], [-5.7, 9.49, 17.09], [-5.7, -1.9, 17.09], [-7.6, 9.49, 18.43], [-3.8, 1.9, 18.43], [-7.61, 0.0, 19.77], [-3.77, 0.01, 19.76], [-1.89, 0.0, 21.12], [-5.69, 0.05, 21.07], [-5.72, 1.95, 22.4], [-5.58, -1.84, 22.38], [-7.59, 9.37, 23.81], [-3.79, 2.17, 23.66], [-3.99, 0.08, 24.45], [-4.28, 9.31, 48.61], [-12.82, 6.58, 47.86], [-6.54, 7.27, 47.88], [-3.56, 8.17, 46.9], [-6.6, 3.94, 46.96], [-7.91, 2.14, 47.0], [-9.31, 4.8, 45.7], [-3.34, 5.15, 46.06], [-9.3, 1.65, 45.19], [-11.39, 2.47, 45.24], [-4.92, 7.81, 45.04], [-13.33, 4.97, 44.09], [-8.11, 8.3, 44.03], [-5.03, 9.24, 43.34], [-7.92, 5.15, 42.86], [-4.86, 6.18, 42.2], [-10.15, 2.85, 42.11], [-7.19, 3.94, 41.16], [-12.03, 5.34, 41.12], [-13.28, 3.5, 41.09], [-3.54, 9.89, 40.2], [-8.72, 6.58, 40.2], [-3.37, 6.79, 39.36], [-5.46, 7.55, 39.32], [-8.52, 3.49, 39.29], [-5.48, 4.41, 38.33], [-11.72, 3.92, 38.23], [-8.62, 4.88, 37.57], [-13.41, 6.48, 37.08], [-10.35, 7.51, 36.42], [-4.25, 7.99, 36.33], [-12.68, 5.27, 35.38], [-4.23, 4.78, 35.34], [-5.48, 2.94, 35.31], [-7.13, 5.53, 34.43], [-12.31, 2.22, 34.42], [-6.96, 2.43, 33.58], [-9.05, 3.19, 33.54], [-14.0, 4.83, 33.51], [-10.97, 5.75, 32.55], [-5.81, 9.06, 32.46], [-14.11, 6.21, 31.79], [-5.62, 6.0, 31.32], [-2.61, 6.94, 30.5], [-7.98, 3.92, 30.63], [-4.84, 4.66, 29.69], [-9.89, 6.28, 29.32], [-11.04, 4.35, 29.36], [-12.91, 6.8, 28.85], [-6.29, 7.34, 28.47], [-12.35, 3.73, 27.63], [-3.16, 8.17, 27.49], [-6.25, 3.95, 28.1], [-3.56, 3.97, 26.35], [-9.63, 4.99, 26.32], [-6.44, 5.2, 26.36], [-2.38, 3.62, 48.61], [-10.92, 0.89, 47.86], [-4.64, 1.57, 47.88], [-1.66, 2.48, 46.9], [-8.5, 9.63, 46.96], [-9.81, 7.83, 47.0], [-7.41, -0.9, 45.7], [-5.23, 10.84, 46.06], [-11.19, 7.35, 45.19], [-13.29, 8.17, 45.24], [-3.02, 2.12, 45.04], [-11.43, -0.72, 44.09], [-6.21, 2.6, 44.03], [-3.14, 3.54, 43.34], [-6.03, -0.55, 42.86], [-2.96, 0.48, 42.2], [-12.05, 8.55, 42.11], [-9.09, 9.63, 41.16], [-10.14, -0.36, 41.12], [-11.38, -2.19, 41.09], [-1.64, 4.2, 40.2], [-6.82, 0.88, 40.2], [-1.47, 1.09, 39.36], [-3.56, 1.85, 39.32], [-10.42, 9.19, 39.29], [-7.38, 10.11, 38.33], [-9.82, -1.77, 38.23], [-6.72, -0.82, 37.57], [-11.51, 0.79, 37.08], [-8.45, 1.82, 36.42], [-2.35, 2.29, 36.33], [-10.78, -0.42, 35.38], [-6.13, 10.47, 35.34], [-7.37, 8.63, 35.31], [-5.23, -0.16, 34.43], [-14.21, 7.91, 34.42], [-8.86, 8.12, 33.58], [-10.94, 8.88, 33.54], [-12.11, -0.87, 33.51], [-9.07, 0.05, 32.55], [-3.91, 3.36, 32.46], [-12.21, 0.51, 31.79], [-3.45, 0.19, 31.53], [-0.64, 1.38, 30.47], [-9.65, 9.28, 30.52], [-2.76, -0.93, 29.67], [-7.85, 0.44, 29.59], [-9.01, -1.44, 29.45], [-10.79, 1.21, 28.91], [-5.0, 1.5, 29.3], [-10.09, -1.8, 27.5], [-12.17, -0.98, 27.31], [-4.06, -1.24, 27.88], [-1.05, -0.23, 26.3], [-7.22, -0.37, 26.49], [-4.14, 0.57, 26.63]], "largest_force_eV_per_A": 0.039}, "notes_on_the_results": {"warnings": ["ZnS's bare levels, and so the dipole, are those of its partly filled plane, and may be far from a real surface's. So may the line-up, where the crystals hardly bond.", "The joined cell has rearranged, moving an atom of Zn in ZnS by 1.6 Å and an atom of Ba in Ba₃P₄ by 1.3 Å, and another search could end elsewhere."]}, "run_times": ["structure search with the learned potential PET-MAD and D3 (252 atoms): 601 s on 16 vCPUs (AMD EPYC).", "r²SCAN+rVV10 potentials and edges of a bulk crystal in our DFT code, 2 runs (2 to 14 atoms): 4 to 18 s each on 16 vCPUs (AMD EPYC, Intel Xeon).", "HSE06 band edges of a bulk crystal in our DFT code, 2 runs (2 to 14 atoms): 9 to 19 s each on 16 vCPUs (AMD EPYC, Intel Xeon).", "r²SCAN+rVV10 relaxation of a slab in our DFT code, 5 runs (112 to 252 atoms): 135 to 1,906 s each on 16 vCPUs (AMD EPYC, Intel Xeon).", "r²SCAN+rVV10 single point of a slab in our DFT code, 5 runs (112 to 252 atoms): 48 to 411 s each on 16 vCPUs (AMD EPYC, Intel Xeon)."]}